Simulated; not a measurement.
{"series": "Selective deposition: TiCl₄ [titanium tetrachloride] on a layer of BuSH [butanethiol] on each surface", "what_changes": "the surface", "about": "These values are gathered from the members' own records, and the series may have further members that aren't given here. A pair of members is compared in the methods that have both. The methods disagree on it if two put it in opposite orders, each by more than any stated margin, and it's otherwise too close to tell if one is within that margin. Signs are counted likewise. A percentage is null where the mean size is within the margin. Agreement between methods doesn't show that they're right.", "quantities": [{"quantity": "the whole precursor's adsorption energy on the full layer, in eV", "methods_and_checks": ["Plane-wave PAW DFT on slabs in the DFT code. Learned potentials proposed the structures, r²SCAN+rVV10 converged them, and any other method is a single point on those. Energies have no zero-point terms. Each member has the fastest of its searched reactions, by transition-state theory at 250 °C and 10 Pa, so the sort can change along the series. A product can fall back until its by-product leaves, or until a further step uses it up, which is assumed to take a second. An H atom that splits off an arriving molecule on a metal is assumed not to return. The layer is one packing in a small periodic cell, on an ideal slab, and a missing molecule repeats in every cell. A real layer has a range of gaps, and boundaries and dirt, and can spread aside to make room. A co-reactant can also change it, as by hydrolysing a silane's remaining ligands. So these numbers don't say whether a real film grows. No barrier in a layer has been checked against a measurement. Forty cases on layers were searched again, from another seed and with twice the effort. In r²SCAN+rVV10, 76 bound states moved by 0.06 eV on average (5% of the binding), and three were lower by 0.2 to 0.9 eV. 126 reactions' tops moved by 0.15 eV (13% of their mean distance from the gas's level): 12 were lower by 0.2 to 1.3 eV, and 14 higher by 0.2 to 1.0. So the fastest rate at 250 °C moved over a hundredfold on 17 of 75 faces. Both searches share their potentials and their rules for sites, and can miss the same path. These are calculated steps on ideal slabs, and no forecast of whether or where a film grows, even where the methods agree. A rule that we built on such steps called 22 of 50 published cases of selective deposition rightly (44%), where always saying “no selectivity” gets 25."], "members": [{"member": "amorphous TiO₂ with 4.1 OH per nm²", "r²SCAN+rVV10": -1.59, "rev-vdW-DF2": -1.31, "optB88-vdW": -1.5, "HSE06-D3(BJ)": -1.85, "ωB97M-V": -1.7}, {"member": "bare Ru(0001)", "r²SCAN+rVV10": -0.66, "rev-vdW-DF2": -0.59, "optB88-vdW": -0.77}, {"member": "bare TiN(100)", "r²SCAN+rVV10": -0.38, "rev-vdW-DF2": -0.33, "optB88-vdW": -0.49}], "agreement": {"margin": 0.1, "all methods": {"on_each_member's_sign": {"agree": 3, "disagree": 0}, "on_each_pair's_order": {"agree": 3, "disagree": 0}}, "rev-vdW-DF2 against r²SCAN+rVV10": {"on_each_member's_sign": {"agree": 3, "disagree": 0}, "on_each_pair's_order": {"agree": 3, "disagree": 0}, "mean_difference": 0.133, "mean_absolute_difference_as_percent_of_the_mean_size": 15.2, "mean_absolute_difference_in_changes_between_members_as_percent_of_their_mean_size": 19.0}, "optB88-vdW against r²SCAN+rVV10": {"on_each_member's_sign": {"agree": 3, "disagree": 0}, "on_each_pair's_order": {"agree": 3, "disagree": 0}, "mean_difference": -0.0433, "mean_absolute_difference_as_percent_of_the_mean_size": 11.8, "mean_absolute_difference_in_changes_between_members_as_percent_of_their_mean_size": 16.5}}}, {"quantity": "the energy of the fastest reaction's top on the full layer, from the reactants, in eV", "methods_and_checks": ["Plane-wave PAW DFT on slabs in the DFT code. Learned potentials proposed the structures, r²SCAN+rVV10 converged them, and any other method is a single point on those. Energies have no zero-point terms. Each member has the fastest of its searched reactions, by transition-state theory at 250 °C and 10 Pa, so the sort can change along the series. A product can fall back until its by-product leaves, or until a further step uses it up, which is assumed to take a second. An H atom that splits off an arriving molecule on a metal is assumed not to return. The layer is one packing in a small periodic cell, on an ideal slab, and a missing molecule repeats in every cell. A real layer has a range of gaps, and boundaries and dirt, and can spread aside to make room. A co-reactant can also change it, as by hydrolysing a silane's remaining ligands. So these numbers don't say whether a real film grows. No barrier in a layer has been checked against a measurement. Forty cases on layers were searched again, from another seed and with twice the effort. In r²SCAN+rVV10, 76 bound states moved by 0.06 eV on average (5% of the binding), and three were lower by 0.2 to 0.9 eV. 126 reactions' tops moved by 0.15 eV (13% of their mean distance from the gas's level): 12 were lower by 0.2 to 1.3 eV, and 14 higher by 0.2 to 1.0. So the fastest rate at 250 °C moved over a hundredfold on 17 of 75 faces. Both searches share their potentials and their rules for sites, and can miss the same path. These are calculated steps on ideal slabs, and no forecast of whether or where a film grows, even where the methods agree. A rule that we built on such steps called 22 of 50 published cases of selective deposition rightly (44%), where always saying “no selectivity” gets 25."], "members": [{"member": "amorphous TiO₂ with 4.1 OH per nm²", "note": "O–H* + TiCl₄ → O–TiCl₃* + HCl.", "r²SCAN+rVV10": -0.66, "rev-vdW-DF2": -0.5, "optB88-vdW": -0.68, "HSE06-D3(BJ)": -0.9, "ωB97M-V": -0.66}, {"member": "bare Ru(0001)", "note": "[C₄H₉S]* + TiCl₄ → Cl* + [C₄H₉S]TiCl₃, where the inhibitor's group is in square brackets. Its top is a constrained structure, and no saddle.", "r²SCAN+rVV10": 1.76, "rev-vdW-DF2": 2.18, "optB88-vdW": 1.81}, {"member": "bare TiN(100)", "note": "TiCl₄ → TiCl₃* + Cl*. Its top is a constrained structure, and no saddle. Somewhere on its path inhibitors have moved across the face, with no barrier calculated for that. Somewhere on its path other bonds changed too, or an inhibitor was pushed up.", "r²SCAN+rVV10": 2.26, "rev-vdW-DF2": 2.48, "optB88-vdW": 2.22}], "agreement": {"margin": 0.1, "all methods": {"on_each_member's_sign": {"agree": 3, "disagree": 0}, "on_each_pair's_order": {"agree": 3, "disagree": 0}}, "rev-vdW-DF2 against r²SCAN+rVV10": {"on_each_member's_sign": {"agree": 3, "disagree": 0}, "on_each_pair's_order": {"agree": 3, "disagree": 0}, "mean_difference": 0.267, "mean_absolute_difference_as_percent_of_the_mean_size": 17.1, "mean_absolute_difference_in_changes_between_members_as_percent_of_their_mean_size": 8.9}, "optB88-vdW against r²SCAN+rVV10": {"on_each_member's_sign": {"agree": 3, "disagree": 0}, "on_each_pair's_order": {"agree": 3, "disagree": 0}, "mean_difference": -0.00333, "mean_absolute_difference_as_percent_of_the_mean_size": 2.4, "mean_absolute_difference_in_changes_between_members_as_percent_of_their_mean_size": 3.1}}}, {"quantity": "the whole precursor's adsorption energy on the layer with one molecule missing, in eV", "methods_and_checks": ["Plane-wave PAW DFT on slabs in the DFT code. Learned potentials proposed the structures, r²SCAN+rVV10 converged them, and any other method is a single point on those. Energies have no zero-point terms. Each member has the fastest of its searched reactions, by transition-state theory at 250 °C and 10 Pa, so the sort can change along the series. A product can fall back until its by-product leaves, or until a further step uses it up, which is assumed to take a second. An H atom that splits off an arriving molecule on a metal is assumed not to return. The layer is one packing in a small periodic cell, on an ideal slab, and a missing molecule repeats in every cell. A real layer has a range of gaps, and boundaries and dirt, and can spread aside to make room. A co-reactant can also change it, as by hydrolysing a silane's remaining ligands. So these numbers don't say whether a real film grows. No barrier in a layer has been checked against a measurement. Forty cases on layers were searched again, from another seed and with twice the effort. In r²SCAN+rVV10, 76 bound states moved by 0.06 eV on average (5% of the binding), and three were lower by 0.2 to 0.9 eV. 126 reactions' tops moved by 0.15 eV (13% of their mean distance from the gas's level): 12 were lower by 0.2 to 1.3 eV, and 14 higher by 0.2 to 1.0. So the fastest rate at 250 °C moved over a hundredfold on 17 of 75 faces. Both searches share their potentials and their rules for sites, and can miss the same path. These are calculated steps on ideal slabs, and no forecast of whether or where a film grows, even where the methods agree. A rule that we built on such steps called 22 of 50 published cases of selective deposition rightly (44%), where always saying “no selectivity” gets 25."], "members": [{"member": "amorphous TiO₂ with 4.1 OH per nm²", "r²SCAN+rVV10": -1.53, "rev-vdW-DF2": -1.26, "optB88-vdW": -1.44, "HSE06-D3(BJ)": -1.77}, {"member": "bare Ru(0001)", "note": "It binds more strongly beyond a barrier to its entry. It's held by a transfer of charge, with no bond, and so this depends on its coverage.", "r²SCAN+rVV10": -1.08, "rev-vdW-DF2": -0.84, "optB88-vdW": -1.07}, {"member": "bare TiN(100)", "r²SCAN+rVV10": -0.46, "rev-vdW-DF2": -0.41, "optB88-vdW": -0.58}], "agreement": {"margin": 0.1, "all methods": {"on_each_member's_sign": {"agree": 3, "disagree": 0}, "on_each_pair's_order": {"agree": 3, "disagree": 0}}, "rev-vdW-DF2 against r²SCAN+rVV10": {"on_each_member's_sign": {"agree": 3, "disagree": 0}, "on_each_pair's_order": {"agree": 3, "disagree": 0}, "mean_difference": 0.187, "mean_absolute_difference_as_percent_of_the_mean_size": 18.2, "mean_absolute_difference_in_changes_between_members_as_percent_of_their_mean_size": 20.6}, "optB88-vdW against r²SCAN+rVV10": {"on_each_member's_sign": {"agree": 3, "disagree": 0}, "on_each_pair's_order": {"agree": 3, "disagree": 0}, "mean_difference": -0.00667, "mean_absolute_difference_as_percent_of_the_mean_size": 7.2, "mean_absolute_difference_in_changes_between_members_as_percent_of_their_mean_size": 19.6}}}, {"quantity": "the energy of the fastest reaction's top on the layer with one molecule missing, from the reactants, in eV", "methods_and_checks": ["Plane-wave PAW DFT on slabs in the DFT code. Learned potentials proposed the structures, r²SCAN+rVV10 converged them, and any other method is a single point on those. Energies have no zero-point terms. Each member has the fastest of its searched reactions, by transition-state theory at 250 °C and 10 Pa, so the sort can change along the series. A product can fall back until its by-product leaves, or until a further step uses it up, which is assumed to take a second. An H atom that splits off an arriving molecule on a metal is assumed not to return. The layer is one packing in a small periodic cell, on an ideal slab, and a missing molecule repeats in every cell. A real layer has a range of gaps, and boundaries and dirt, and can spread aside to make room. A co-reactant can also change it, as by hydrolysing a silane's remaining ligands. So these numbers don't say whether a real film grows. No barrier in a layer has been checked against a measurement. Forty cases on layers were searched again, from another seed and with twice the effort. In r²SCAN+rVV10, 76 bound states moved by 0.06 eV on average (5% of the binding), and three were lower by 0.2 to 0.9 eV. 126 reactions' tops moved by 0.15 eV (13% of their mean distance from the gas's level): 12 were lower by 0.2 to 1.3 eV, and 14 higher by 0.2 to 1.0. So the fastest rate at 250 °C moved over a hundredfold on 17 of 75 faces. Both searches share their potentials and their rules for sites, and can miss the same path. These are calculated steps on ideal slabs, and no forecast of whether or where a film grows, even where the methods agree. A rule that we built on such steps called 22 of 50 published cases of selective deposition rightly (44%), where always saying “no selectivity” gets 25."], "members": [{"member": "amorphous TiO₂ with 4.1 OH per nm²", "note": "O–H* + TiCl₄ → O–TiCl₃* + HCl.", "r²SCAN+rVV10": -0.62, "rev-vdW-DF2": -0.46, "optB88-vdW": -0.65, "HSE06-D3(BJ)": -0.84}, {"member": "bare Ru(0001)", "note": "TiCl₄ → TiCl₄*, between the inhibitors. Its top is a constrained structure, and no saddle. Somewhere on its path inhibitors have moved across the face, with no barrier calculated for that.", "r²SCAN+rVV10": -0.33, "rev-vdW-DF2": -0.01, "optB88-vdW": -0.36}, {"member": "bare TiN(100)", "note": "[C₄H₉S]* + TiCl₄ → Cl* + [C₄H₉S]TiCl₃, where the inhibitor's group is in square brackets. Its top is a constrained structure, and no saddle.", "r²SCAN+rVV10": 0.42, "rev-vdW-DF2": 0.86, "optB88-vdW": 0.57}], "agreement": {"margin": 0.1, "all methods": {"on_each_member's_sign": {"agree": 2, "disagree": 0, "too_close_to_tell": 1}, "on_each_pair's_order": {"agree": 3, "disagree": 0}}, "rev-vdW-DF2 against r²SCAN+rVV10": {"on_each_member's_sign": {"agree": 2, "disagree": 0, "too_close_to_tell": 1}, "on_each_pair's_order": {"agree": 3, "disagree": 0}, "mean_difference": 0.307, "mean_absolute_difference_as_percent_of_the_mean_size": 67.2, "mean_absolute_difference_in_changes_between_members_as_percent_of_their_mean_size": 26.9}, "optB88-vdW against r²SCAN+rVV10": {"on_each_member's_sign": {"agree": 3, "disagree": 0}, "on_each_pair's_order": {"agree": 3, "disagree": 0}, "mean_difference": 0.03, "mean_absolute_difference_as_percent_of_the_mean_size": 15.3, "mean_absolute_difference_in_changes_between_members_as_percent_of_their_mean_size": 17.3}}}]}